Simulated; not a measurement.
{"formula": "BeSb2F12", "space_group": "P1", "property": "orbital make-up of the electronic states", "method": {"name": "r²SCAN+rVV10, with Löwdin's projections of the states", "program": "our DFT code", "known_error": "In our tests on 61 crystals, our DFT code and VASP agreed within 0.05 eV on a centre and 1 point on a share nine times in ten, but another choice of orbitals often changes a share by 10 to 60% of itself, and typically moves a centre by 0.1 eV, or by 0.3 for an early metal's d and 0.7 for a metal's p."}, "notes": ["Our DFT code projects the states on free atoms' orbitals, made orthogonal by Löwdin's method, and our own script averages over energy, so counts and shares are approximate.", "A shell's centre is the mean energy of the middle 80% of its filled states, over all its element's atoms, and its marks are the means around their 10% and 90% points. Its count includes its share of the bonds, so a formally empty shell has one too.", "What a shell has below the lowest energy that is counted, as in the 2s bands of N, O and F, is left out, so its count can be short.", "Energies are from the valence-band top, and states are counted down to −12 eV, or −17 for Sb 5s. A shell may have gaps between its marks, so its centre is a mean and needn't be a level. Weight in a distant band can pull a mark far out, and the centre too.", "The shares of the highest filled and the lowest empty state are means over any states that are degenerate with them. Those within 0.3 eV can differ, since a flatter band nearby can outweigh that state.", "The rest of the states lies in shells that aren't named, such as most elements' outer s, or in no orbital, as between the atoms.", "These states are calculated without spin–orbit coupling, which would split Sb 5p.", "The remaining notes are on the crystal's structure and ground state.", "The gap of a halide in r²SCAN+rVV10 is typically 25 to 35% too narrow, by our tests."], "values": {"filled_shells": {"Sb 5s": {"electrons_per_atom": 0.6, "centre_eV": -7.04, "lower_mark_eV": -7.4, "upper_mark_eV": -5.2}, "Sb 5p": {"electrons_per_atom": 0.8, "centre_eV": -3.66, "lower_mark_eV": -5.1, "upper_mark_eV": -1.6}, "F 2p": {"electrons_per_atom": 5.6, "centre_eV": -1.74, "lower_mark_eV": -4.5, "upper_mark_eV": -0.3}}, "shares_within_0.3_eV_of_the_valence_band_top_percent": {"F 2p": 99, "the rest": 1}, "shares_within_0.3_eV_of_the_conduction_band_bottom_percent": {"Sb 5s": 48, "F 2p": 33, "Sb 5p": 1, "the rest": 18}, "shares_of_the_highest_filled_state_percent": {"F 2p": 99}, "shares_of_the_lowest_empty_state_percent": {"Sb 5s": 50, "F 2p": 32, "the rest": 18}}, "structure": {"cell": {"a": 4.866, "b": 4.816, "c": 8.459, "alpha": 74.2, "beta": 83.88, "gamma": 79.77}, "sites": [["Be", "1a", 0, 0, 0], ["Sb", "1a", 0.0367, 0.3483, 0.2819], ["Sb", "1a", 0.5714, 0.8674, 0.7545], ["F", "1a", 0.1362, 0.7248, 0.1306], ["F", "1a", 0.1566, 0.4326, 0.4611], ["F", "1a", 0.2109, 0.0624, 0.8441], ["F", "1a", 0.388, 0.1717, 0.2199], ["F", "1a", 0.4088, 0.8413, 0.5725], ["F", "1a", 0.4577, 0.5321, 0.896], ["F", "1a", 0.656, 0.2387, 0.6533], ["F", "1a", 0.6831, 0.5694, 0.2825], ["F", "1a", 0.7206, 0.9333, 0.9537], ["F", "1a", 0.9101, -0.0005, 0.3907], ["F", "1a", 0.9388, 0.273, 0.0709], ["F", "1a", 0.9299, 0.6699, 0.7257]], "relaxed_in": "r²SCAN+rVV10", "starting_structure": "a guess, made by putting other elements into another crystal's structure, and relaxing or resizing it with learned potentials"}, "ground_state": {"method": "r²SCAN+rVV10", "program": "our DFT code", "energy_above_hull_meV_per_atom": 0, "magnetic_order": "none"}, "run_times": {"this_property": ["Our DFT code, r²SCAN+rVV10 single point with density of states (15 atoms, 108 k-points, 1,008-point k-mesh for the density of states): 39 s on 16 vCPUs (AMD EPYC)."]}}